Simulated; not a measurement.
{"material": "Pm-3m Ca₃BiN(110) on Pn-3m SiC₂N₄(110)", "family": "junctions of semiconductors and insulators", "design": {"substrate": "SiC2N4", "film": "Ca3BiN", "fit": 1}, "method": "One abrupt interface between two stoichiometric slabs in vacuum, at 0 K, with the film strained to the substrate. Indices are on the axes of each space group's standard setting. Each crystal was relaxed beforehand in r²SCAN+rVV10 in VASP. The learned potential PET-MAD ranked its faces and endings, and with D3 chose the arrangement, and but for magnetic metals and some other magnets set the film's thinning and inner displacements and each slab's far face, which DFT holds as they are. r²SCAN+rVV10 in our DFT code (PAW, 480 eV, dipole correction) relaxed up to 6 Å on each side of the interface, and the same atoms of each slab alone, for up to three pairs of endings. The values are those of the pair with the highest work of separation less the cost of its two cuts, which is the potential's less what the bare slabs gain in DFT. Band edges are those of the unstrained bulk crystals in HSE06, plus any spin–orbit shift, lined up by the atoms' potentials in each slab's middle, and followed to the interface along any field there. The spin–orbit shifts of Ca₃BiN are HSE06's own, on that build. They're how far the whole zone's edges move, against the mean potential, when the coupling is turned on.", "check_against_measurements": {"summary": "The valence offsets were compared with published measurements on 103 pairs, whatever face was measured, and the conduction offsets on 40, many of them derived from measured gaps. They were 0.91 and 0.93 eV off (root mean square). Half of the valence offsets were within 0.38 eV, but 19 missed by over 1 eV, and the worst by 3.9 eV. Sorted afterwards, those with a face that is said to be made neutral by a partly filled plane, or with a warning of a field, did no better than predicting no change, and those with a gap of over 6 eV were about 1.2 eV off. The work and the dipole are unchecked. About a fifth of the library was added after this comparison: most of its magnets, ordered alloys and semimetals, every crystal of over 24 atoms, and those with Pr, Nd or a noble gas.", "properties": {"valence offset": {"bar": "missed, with a mean error in a change of 0.92 eV, against a bar of 0.35 and 1.76 for predicting no change", "least_change_taken_as_resolved": "0.95 eV"}, "conduction offset": {"bar": "missed, with a mean error in a change of 0.70 eV, against a bar of 0.35 and 1.42 for predicting no change", "least_change_taken_as_resolved": "0.95 eV"}}}, "warnings": ["Nothing tests how far the two crystals would react in time, or whether this interface could be grown. Other faces, endings or oxygen contents can give very different values."], "caution": "Some of these results are doubtful; see the notes after them.", "substrate": {"formula": "SiC2N4", "space_group": "Pn-3m", "lattice_lengths_A": [6.639, 6.639, 6.639], "face": "(110)", "cells_in_the_ending": 1, "outer_planes_before_relaxing": "N, C at 1.0 Å, N at 2.0 Å (the cut goes through a plane of N₂, and leaves it partly filled, with N)", "on_the_relaxed_bare_face": "each element's outermost atom lies at a depth of 0.0 Å for N, 0.0 Å for C and 0.7 Å for Si", "hse06_gap_eV": 5.56, "r2scan_rvv10_gap_without_spin_orbit_coupling_eV": 4.79, "spin_orbit_coupling_included": false, "bare_ionisation_energy_eV": null, "bare_electron_affinity_eV": null}, "film": {"formula": "Ca3BiN", "space_group": "Pm-3m", "lattice_lengths_A": [4.877, 4.877, 4.877], "face": "(110)", "cells_in_the_ending": 1, "outer_planes_before_relaxing": "Ca, CaBiN at 1.7 Å (the cut goes through a plane of Ca₂, and leaves it partly filled, with Ca)", "on_the_relaxed_bare_face": "each element's outermost atom lies at a depth of 0.0 Å for Ca, 1.4 Å for N and 1.4 Å for Bi", "note": "The lattice lengths are the unstrained crystal's, and the bare levels the strained film's.", "hse06_gap_eV": 0.6, "r2scan_rvv10_gap_without_spin_orbit_coupling_eV": 0.7, "spin_orbit_coupling_included": true, "bare_ionisation_energy_eV": 1.37, "bare_electron_affinity_eV": 0.76}, "fit": "2 cells of Ca₃BiN(110) on 1 of SiC₂N₄(110), with [1-10] along [001], in 62.3 Å² and 126 atoms; the film is strained by −3.7% and −3.7% in the plane and +1.7% along its normal", "values": {"valence_offset_eV": null, "conduction_offset_eV": null, "work_of_separation_J_per_m2": null, "shortest_distance_across_A": 2.49, "interface_dipole_eV": null, "alignment": null}, "standard_errors": {"valence_offset_eV": null, "conduction_offset_eV": null, "interface_dipole_eV": null}, "definitions": {"valence_offset_eV": "The film's valence edge less the substrate's.", "conduction_offset_eV": "The film's conduction edge less the substrate's.", "work_of_separation_J_per_m2": "The energy to part the interface into two relaxed slabs, with the film still strained.", "shortest_distance_across_A": "The shortest distance between an atom of the substrate and one of the film.", "interface_dipole_eV": "How far joining raises the film's levels against the substrate's, from where a common vacuum level puts them.", "standard_errors": "Rough allowances for tied endings, a field in a slab, charge in r²SCAN's bands or a semimetal's gap on the k-mesh. They aren't statistical, and leave out the method's own error."}, "search": ["SiC₂N₄ ends, before relaxing and in one cell of its face, in N, C at 1.0 Å, N at 2.0 Å (the cut goes through a plane of N₂, and leaves it partly filled, with N)", "Ca₃BiN ends, before relaxing and in one cell of its face, in Ca, CaBiN at 1.7 Å (the cut goes through a plane of Ca₂, and leaves it partly filled, with Ca)"], "other_endings": [], "bonding": "shortest distance across 2.49 Å (Ca–N, the film's atom first); contacts within 1.17 times their covalent radii and 0.7 Å of both atoms' shortest: Ca–N 8.0 per nm² at 2.49–2.55 Å, Ca–C 1.6 per nm² at 2.93 Å", "structure": {"cell_A": [[6.639, 0.0, 0.0], [0.0, 9.39, 0.0], [0.0, 0.0, 57.6]], "symbols": "N C N Si Si C C N N N N N N C C N N Si Si C C N N N N N N C C N N Si Si C C N N N N N N C C N N Si Si C C N N N N N C N Ca Ca Bi N Ca Ca Ca Bi N Ca Ca Ca Bi N Ca Ca Ca Bi N Ca Ca Ca Bi N Ca Ca Ca Bi N Ca Ca Ca Bi N Ca Ca Ca Bi N Ca Ca Ca Bi N Ca Ca Ca Bi N Ca Ca Ca Bi N Ca Ca Ca Bi N Ca Ca Ca Bi N Ca Ca Ca Bi N Ca", "substrate_atoms": 56, "positions_from_the_learned_potential_A": [[1.83, 4.97, 7.12], [1.46, 5.06, 8.24], [1.13, 5.14, 9.46], [6.59, 5.15, 10.57], [3.69, 0.44, 11.1], [4.73, 7.36, 10.7], [5.07, 2.67, 10.46], [3.88, 8.24, 10.94], [5.46, 6.46, 10.48], [4.66, 1.5, 10.35], [5.55, 3.74, 10.53], [2.43, 1.0, 12.0], [0.52, 5.23, 12.16], [1.7, 0.45, 12.82], [1.46, 4.98, 12.88], [0.97, 0.0, 13.63], [2.35, 4.69, 13.63], [0.0, 0.0, 15.0], [3.32, 4.69, 15.0], [4.98, 2.35, 15.0], [4.98, 7.04, 15.0], [4.29, 3.33, 15.0], [5.67, 1.37, 15.0], [4.29, 6.06, 15.0], [5.67, 8.02, 15.0], [2.35, 4.69, 16.36], [0.97, 0.0, 16.36], [1.66, 4.69, 17.34], [1.66, 0.0, 17.34], [0.97, 4.69, 18.32], [2.35, 0.0, 18.32], [0.0, 4.69, 19.69], [3.32, 0.0, 19.69], [4.98, 7.04, 19.69], [4.98, 2.35, 19.69], [4.29, 8.02, 19.69], [5.67, 6.06, 19.69], [4.29, 1.37, 19.69], [5.67, 3.33, 19.69], [2.31, 9.36, 21.06], [0.94, 4.66, 21.1], [1.21, 0.36, 21.36], [1.62, 5.08, 22.0], [0.1, 0.76, 21.65], [2.34, 5.48, 22.88], [5.82, 0.79, 23.06], [3.0, 5.46, 24.47], [4.49, 3.12, 23.69], [4.48, 7.81, 23.73], [4.13, 4.05, 24.4], [4.83, 2.17, 23.02], [4.1, 6.87, 24.41], [4.84, 8.79, 23.13], [0.15, 0.83, 24.44], [1.25, 0.81, 24.97], [2.28, 0.79, 25.61], [3.44, 3.13, 50.48], [1.38, 0.78, 49.22], [4.82, 0.78, 49.03], [1.72, 3.13, 49.11], [6.49, 3.13, 47.47], [3.16, 3.13, 47.24], [4.9, 0.78, 45.61], [1.53, 0.78, 45.58], [4.89, 3.13, 45.58], [3.23, 3.13, 43.87], [6.55, 3.13, 43.87], [1.57, 0.78, 42.11], [4.89, 0.78, 42.11], [1.57, 3.13, 42.11], [6.55, 3.13, 40.36], [3.23, 3.13, 40.36], [4.89, 0.78, 38.6], [1.57, 0.78, 38.6], [4.89, 3.13, 38.6], [3.23, 3.13, 36.85], [6.55, 3.13, 36.85], [1.57, 0.78, 35.09], [4.89, 0.78, 35.09], [1.57, 3.13, 35.09], [6.55, 3.13, 33.34], [3.23, 3.13, 33.34], [4.91, 0.78, 31.55], [1.56, 0.78, 31.69], [4.89, 3.14, 31.67], [3.15, 3.17, 29.89], [6.53, 3.2, 29.7], [1.35, 0.79, 27.91], [4.83, 0.78, 28.34], [1.68, 3.16, 28.12], [3.33, 2.93, 26.49], [3.44, 7.83, 50.48], [1.38, 5.48, 49.22], [4.82, 5.48, 49.03], [1.72, 7.82, 49.11], [6.49, 7.82, 47.47], [3.16, 7.82, 47.24], [4.9, 5.48, 45.61], [1.53, 5.48, 45.58], [4.89, 7.82, 45.58], [3.23, 7.82, 43.87], [6.55, 7.82, 43.87], [1.57, 5.48, 42.11], [4.89, 5.48, 42.11], [1.57, 7.82, 42.11], [6.55, 7.82, 40.36], [3.23, 7.82, 40.36], [4.89, 5.48, 38.6], [1.57, 5.48, 38.6], [4.89, 7.82, 38.6], [3.23, 7.82, 36.85], [6.55, 7.82, 36.85], [1.57, 5.48, 35.09], [4.89, 5.48, 35.09], [1.57, 7.82, 35.09], [6.55, 7.82, 33.34], [3.23, 7.82, 33.34], [4.9, 5.48, 31.58], [1.55, 5.48, 31.71], [4.89, 7.81, 31.67], [3.15, 7.78, 29.89], [6.53, 7.75, 29.7], [1.36, 5.47, 27.51], [4.78, 5.48, 28.16], [1.67, 7.79, 28.12], [3.32, 8.03, 26.49]], "relaxed_positions_A": [[1.83, 4.97, 7.12], [1.46, 5.06, 8.24], [1.13, 5.14, 9.46], [6.59, 5.15, 10.57], [3.69, 0.44, 11.1], [4.73, 7.36, 10.7], [5.07, 2.67, 10.46], [3.88, 8.24, 10.94], [5.46, 6.46, 10.48], [4.66, 1.5, 10.35], [5.55, 3.74, 10.53], [2.43, 1.0, 12.0], [0.52, 5.23, 12.16], [1.7, 0.45, 12.82], [1.46, 4.98, 12.88], [0.97, 0.0, 13.63], [2.35, 4.69, 13.63], [0.0, 0.0, 15.0], [3.32, 4.69, 15.0], [4.98, 2.35, 15.0], [4.98, 7.04, 15.0], [4.29, 3.33, 15.0], [5.67, 1.37, 15.0], [4.29, 6.06, 15.0], [5.67, 8.02, 15.0], [2.35, 4.69, 16.36], [0.97, 0.0, 16.36], [1.66, 4.69, 17.34], [1.66, 0.0, 17.34], [0.97, 4.69, 18.32], [2.35, 0.0, 18.32], [0.0, 4.69, 19.69], [3.32, 0.0, 19.69], [4.98, 7.04, 19.69], [4.98, 2.35, 19.69], [4.29, 8.02, 19.69], [5.67, 6.06, 19.69], [4.29, 1.37, 19.69], [5.67, 3.33, 19.69], [2.3, 9.37, 21.04], [0.96, 4.66, 21.06], [1.21, 0.36, 21.39], [1.56, 5.1, 22.02], [0.12, 0.73, 21.75], [2.18, 5.53, 22.95], [5.83, 0.82, 23.16], [2.91, 5.48, 24.53], [4.43, 3.15, 23.68], [4.44, 7.83, 23.77], [4.02, 4.08, 24.34], [4.84, 2.19, 23.06], [4.02, 6.88, 24.39], [4.84, 8.83, 23.22], [0.16, 0.9, 24.53], [1.27, 0.84, 25.04], [2.32, 0.8, 25.65], [3.47, 3.14, 50.53], [1.42, 0.79, 49.27], [4.86, 0.79, 49.08], [1.76, 3.14, 49.16], [6.53, 3.14, 47.52], [3.19, 3.14, 47.29], [4.94, 0.79, 45.66], [1.57, 0.79, 45.63], [4.93, 3.14, 45.63], [3.27, 3.14, 43.91], [6.59, 3.14, 43.91], [1.61, 0.79, 42.16], [4.93, 0.79, 42.16], [1.61, 3.14, 42.16], [6.59, 3.14, 40.41], [3.27, 3.14, 40.41], [4.93, 0.79, 38.65], [1.61, 0.79, 38.65], [4.93, 3.14, 38.65], [3.27, 3.14, 36.9], [6.59, 3.14, 36.9], [1.61, 0.79, 35.14], [4.93, 0.79, 35.14], [1.61, 3.14, 35.14], [6.59, 3.14, 33.39], [3.27, 3.14, 33.39], [4.94, 0.79, 31.59], [1.6, 0.79, 31.67], [4.93, 3.15, 31.69], [3.21, 3.18, 29.92], [6.57, 3.21, 29.74], [1.4, 0.8, 27.96], [4.86, 0.8, 28.37], [1.72, 3.16, 28.17], [3.37, 2.93, 26.53], [3.47, 7.84, 50.53], [1.42, 5.49, 49.27], [4.86, 5.49, 49.08], [1.76, 7.83, 49.16], [6.53, 7.84, 47.52], [3.19, 7.83, 47.29], [4.94, 5.49, 45.66], [1.57, 5.49, 45.63], [4.93, 7.84, 45.63], [3.27, 7.83, 43.91], [6.59, 7.83, 43.91], [1.61, 5.49, 42.16], [4.93, 5.49, 42.16], [1.61, 7.83, 42.16], [6.59, 7.83, 40.41], [3.27, 7.83, 40.41], [4.93, 5.49, 38.65], [1.61, 5.49, 38.65], [4.93, 7.83, 38.65], [3.27, 7.83, 36.9], [6.59, 7.83, 36.9], [1.61, 5.49, 35.14], [4.93, 5.49, 35.14], [1.61, 7.83, 35.14], [6.59, 7.83, 33.39], [3.27, 7.83, 33.39], [4.93, 5.49, 31.6], [1.59, 5.49, 31.71], [4.93, 7.83, 31.69], [3.21, 7.79, 29.92], [6.56, 7.77, 29.74], [1.45, 5.49, 27.61], [4.82, 5.49, 28.2], [1.72, 7.81, 28.17], [3.37, 8.06, 26.53]], "largest_force_eV_per_A": 0.248}, "notes_on_the_results": {"warnings": ["The slab of SiC₂N₄ carries a field. The values are less sure for that.", "Alone, the slab of SiC₂N₄ has states deep in its gap, as a face that isn't fully reconstructed does. Its bare levels, the dipole and the work may therefore be far from a real surface's, and so may the line-up where the crystals hardly bond.", "In the slab of Ca₃BiN, the elements' potentials have shifted from the bulk's by amounts that differ by 0.25 eV, and their mean places its edges.", "Ca₃BiN's bare levels, and so the dipole, are those of its partly filled plane, and may be far from a real surface's. So may the line-up, where the crystals hardly bond.", "The joined cell has next to no gap in r²SCAN, so the offsets depend on how the states there are filled.", "The joined cell has rearranged, moving an atom of N in SiC₂N₄ by 2.2 Å, and another search could end elsewhere.", "Alone, the slab of SiC₂N₄ has rearranged, moving an atom of N by 4.2 Å. Its bare levels are that slab's, and the work is measured against it.", "The comparison with measurements had no search of the whole zone, and took every spin–orbit shift from r²SCAN, so it doesn't test how the edges of Ca₃BiN are found here."], "why_null": "Values of valence_offset_eV, conduction_offset_eV, interface_dipole_eV, alignment, bare_ionisation_energy_eV, bare_electron_affinity_eV and work_of_separation_J_per_m2 that aren't known to be sound are left out."}, "run_times": ["structure search with the learned potential PET-MAD and D3 (126 atoms): 655 s on 16 vCPUs (AMD EPYC).", "r²SCAN+rVV10 potentials and edges of a bulk crystal in our DFT code, 2 runs (5 to 14 atoms): 5 s each on 16 vCPUs (AMD EPYC).", "HSE06 band edges of a bulk crystal in our DFT code, 2 runs (5 to 14 atoms): 7 s each on 16 vCPUs (AMD EPYC).", "r²SCAN+rVV10 relaxation of a slab in our DFT code, 4 runs (56 to 126 atoms): 63 to 837 s each on 16 vCPUs (AMD EPYC).", "r²SCAN+rVV10 single point of a slab in our DFT code, 3 runs (56 to 126 atoms): 33 to 143 s each on 16 vCPUs (AMD EPYC).", "HSE06 band edges of SiC₂N₄, at listed points and over the zone, in our DFT code (14 atoms): 13 s on 16 vCPUs (AMD EPYC).", "HSE06 band edges of Ca₃BiN, at listed points and over the zone, in our DFT code (5 atoms): 8 s on 16 vCPUs (AMD EPYC).", "HSE06 band edges of Ca₃BiN over the zone, without and with spin–orbit coupling, each started from r²SCAN, in our DFT code (5 atoms): 58 s on 16 vCPUs (Intel Xeon)."]}